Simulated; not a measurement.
{"series": "The size of a vacancy of As in crystals with a gap, at the charge +3", "what_changes": "the host", "about": "These values are gathered from the members' own records, and the series may have further members that aren't given here. A pair of members is compared in the methods that have both. The methods disagree on it if two put it in opposite orders, each by more than any stated margin, and it's otherwise too close to tell if one is within that margin. Signs are counted likewise. A percentage is null where the mean size is within the margin. Agreement between methods doesn't show that they're right.", "quantities": [{"quantity": "the relaxation volume with the Fermi level tied to the conduction band's edge, in Å³", "methods_and_checks": ["Plane-wave PAW DFT, from supercells' stresses, with each method on its own lattice. Against measurements, and as a share of their mean size, HSE06 missed the volumes of 12 dopants in Si, Ge, GaAs and diamond by 20% on average, the pressure shifts of 16 levels in Si, Ge, GaAs and InP by 19%, and the traceless dipoles of 6 defects in Si and diamond by 26%, with every clear sign right. Most of those levels' shifts are largely the band's own. No other host was checked, and so no oxide or nitride."], "members": [{"member": "zinc-blende AlAs", "HSE06": 9.4, "DD-r²SCAN": 9.8, "r²SCAN": 9.6}, {"member": "zinc-blende GaAs", "HSE06": 82.6, "DD-r²SCAN": 79.6, "r²SCAN": 78.7}], "agreement": {"margin": 0.7, "all methods": {"on_each_member's_sign": {"agree": 2, "disagree": 0}, "on_each_pair's_order": {"agree": 1, "disagree": 0}}, "DD-r²SCAN against HSE06": {"on_each_member's_sign": {"agree": 2, "disagree": 0}, "on_each_pair's_order": {"agree": 1, "disagree": 0}, "mean_difference": -1.3, "mean_absolute_difference_as_percent_of_the_mean_size": 3.7, "mean_absolute_difference_in_changes_between_members_as_percent_of_their_mean_size": 4.6}, "r²SCAN against HSE06": {"on_each_member's_sign": {"agree": 2, "disagree": 0}, "on_each_pair's_order": {"agree": 1, "disagree": 0}, "mean_difference": -1.85, "mean_absolute_difference_as_percent_of_the_mean_size": 4.5, "mean_absolute_difference_in_changes_between_members_as_percent_of_their_mean_size": 5.6}}}]}